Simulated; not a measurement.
{"reaction": "SiH2Cl2 + Zn(C2H5)2 → SiH2ClCH2CH3 + Zn(C2H5)Cl", "what": "Exchange of ligands in the gas: Cl on Si changes places with C2H5 on the Zn of Zn(C2H5)2.", "about": "One reaction of two uncharged molecules in the gas. The first is a precursor for atomic layer or chemical vapour deposition, a fragment of one or the product of its earlier exchanges, and the other a co-reactant, etchant, by-product or radical that it may meet. Such reactions run where doses overlap, and are only analogues of those on a surface. The reaction was listed by rule, so the same pair may react faster in another way, and its molecules may never have been made. Each is taken as a monomer, though some, such as BH3 and many of Al's, dimerise. Formulas show which atoms are joined, and no multiple bonds.", "method": {"program": "PySCF 2.15.1, in Gaussian basis sets with density fitting. Elements beyond Kr have scalar-relativistic core potentials, and lighter ones no relativity.", "search": "The learned potential OrbMol-v2 searched each molecule's shapes, conformers and spins. It sought the path from random guesses with the bonds half made, and by drawing the free molecules together, and followed each saddle down on both sides. Isomers of one complex are taken to interconvert freely.", "structures": "The lowest few forms of each molecule and the lowest path's saddles were relaxed in ωB97X-D3(BJ), in def2-TZVP with def2-SVP on C and H. So were that path's intermediates, and the reactants' complex and the deepest one where the potential binds them by over 34 kJ/mol, in one whole spin. That functional also gave the harmonic vibrations (by finite differences), the dipoles, the Mayer bond orders and the Hirshfeld charges, whose free atoms are spherical, spin-restricted Hartree–Fock ones.", "energies": "Single points on those structures in def2-TZVPD, with no counterpoise correction. ωB97M-V is the main method, and each molecule has the spin that is lowest in it. Open shells are unrestricted, and so is a singlet saddle, pair's complex or molecule with a partly filled d shell, where ωB97X-D3(BJ) finds that lower. Those states were tested for stability only in that functional, from which the others start. The d⁰ molecules of Cr, Ru and Os were tested too, unless a doubt says otherwise, but are taken as open shells only where all four functionals prefer that by 8 kJ/mol or more, since exact exchange favours it. Other singlet molecules are restricted and untested. r²SCAN has no exact exchange, and usually puts barriers too low. Spin–orbit coupling is left out, but for the levels of free O, OH and halogen atoms, which are from separate first-order PBE0 runs in our DFT code.", "CCSD(T)": "On restricted Hartree–Fock orbitals with a frozen core, in def2-TZVPP, plus MP2's change on going to def2-QZVPP. It isn't extrapolated to a complete basis. Transition metals' outer s and p shells, and the d shells of Ga to Br and In to I, are correlated in these valence bases with no counterpoise correction, which overbinds their saddles and complexes (by up to 26 kJ/mol, or 39%, in a few tests in MP2).", "thermal_terms": "Ideal gases at 1 bar, of rigid rotors with unscaled harmonic vibrations, each in one conformer. The entropy of modes under about 100 cm⁻¹ is damped by Grimme's formula. All the methods share these terms.", "rates": "Transition-state theory from the free reactants over each saddle, with Eckart's tunnelling. That is in series with their meeting, as hard spheres 5 Å across, and with the products' parting, by detailed balance with such a meeting (or for a single product, with its falling apart at kT/h). They're forward rates, in the limit of high pressure, with any complex in a steady state. An error of 10 kJ/mol changes one eightfold at 300 °C. The shared entropies' error can be tenfold too, and isn't in the spread."}, "known_errors": ["Against measurements on small molecules, ωB97M-V missed three of our five marks. Its reaction enthalpies are off by 7 kJ/mol on average (8%) in 27 cases with no transition metal, which passed, and by 20 (24%) in 14 with one, which missed. Its 16 rates of abstraction are off threefold on average, which passed. Its 12 other rates are off twentyfold, and their changes between like cases by 106%, which missed. The worst are its only two of transition metals: Ti(NMe2)4 with NH3 is ten million times too slow, for no known reason, and Fe(CO)4 with H2, which changes spin, 20,000 times too fast. Its 20 activation energies are off by 7 kJ/mol (42%), which missed. In that order CCSD(T), which lacks that Ti case, is off by 6%, 16%, elevenfold, eightfold and 21%. Four more cases have no calculated rate. Nearly all the rates are of silanes and germanes, and none is of Mo, W, Ru, Rh or Ir, nor of an exchange between centres, a silylation, an addition to an oxo or a transfer of O.", "In 47 random cases with a rate, most of them small, a separate search from other random starts gave one over ten times higher in 1 (2%), by 300,000 times, and over ten times lower in 2.", "DFT refines only the potential's lowest saddle for a stage, unless that fails. "], "molecules": {"SiH2Cl2": {"spin": "singlet", "reacting_bonds": ["Si–Cl 2.04 Å, order 1.18"], "charges_e": ["Si +0.35"], "dipole_D": 1.23, "symmetry_number": 2}, "Zn(C2H5)2": {"spin": "singlet", "reacting_bonds": ["Zn–C 1.96 Å, order 0.97"], "charges_e": ["Zn +0.48"], "dipole_D": 0.13, "symmetry_number": 2}, "SiH2ClCH2CH3": {"spin": "singlet", "reacting_bonds": ["Si–C 1.86 Å, order 1.08"], "charges_e": ["Si +0.34"], "dipole_D": 1.96, "symmetry_number": 1}, "Zn(C2H5)Cl": {"spin": "singlet", "reacting_bonds": ["Zn–Cl 2.11 Å, order 1.02"], "charges_e": ["Zn +0.50"], "dipole_D": 2.61, "symmetry_number": 1}}, "reaction_enthalpy_at_298_K_kJ_mol": {"ωB97M-V": -83.2, "PW6B95-D3(BJ)": -83.7, "PBE0-D3(BJ)": -84.4, "r²SCAN-D4": -82.0, "CCSD(T)": -78.8, "range": "5.6 kJ/mol, 7% of their mean size", "signs": "agree"}, "of_which_zero_point_kJ_mol": 3.0, "reaction_entropy_at_298_K_J_mol_K": 2.1, "ωB97M-V_reaction_free_energy_at_1_bar_kJ_mol": {"100 °C": -84.1, "200 °C": -84.6, "300 °C": -85.0, "400 °C": -85.4}, "paths": [{"whole_spin": "singlet", "tries": 176, "path": "The lowest found. A lower one may exist.", "stages": [{"saddle_between": "the reactants' complex and the products' complex, by descents on the potential, whose saddle is like this one", "imaginary_mode_cm-1": "191i", "enthalpy_over_the_free_reactants_at_298_K_kJ_mol": {"ωB97M-V": 76.8, "PW6B95-D3(BJ)": 67.2, "PBE0-D3(BJ)": 68.7, "r²SCAN-D4": 69.0, "CCSD(T)": 75.1, "range": "9.6 kJ/mol, 13% of their mean size", "signs": "agree"}, "of_which_zero_point_kJ_mol": 4.1, "entropy_at_298_K_J_mol_K": -181.5, "parting": ["Si–Cl 2.14 Å, order 0.93", "Zn–C 2.11 Å, order 0.52"], "forming": ["Si–C 2.28 Å, order 0.54", "Zn–Cl 2.59 Å, order 0.26"], "other_bonds_between_the_two": ["Si–Zn 2.66 Å, order 0.13", "Cl–Zn 2.60 Å, order 0.28"], "charge_on_the_first_reactants_atoms_e": -0.11, "structure_Å": "Cl 0.00 0.00 0.00; Si 0.26 1.56 -1.44; H 1.57 2.26 -1.48; H -0.54 2.54 -0.65; Cl -1.24 1.52 -2.99; Zn -0.32 -0.84 -2.43; C 1.49 0.18 -2.78; H 1.66 1.09 -3.37; H 1.36 -0.56 -3.60; C 2.72 -0.22 -1.97; H 2.94 0.51 -1.17; H 2.57 -1.20 -1.47; H 3.63 -0.30 -2.59; C -1.48 -2.40 -2.62; H -0.92 -3.31 -2.34; H -1.73 -2.53 -3.69; C -2.76 -2.28 -1.79; H -2.54 -2.17 -0.71; H -3.42 -3.16 -1.89; H -3.36 -1.40 -2.08"}]}], "rates": {"°C": [100, 200, 300, 400], "log10_rate_constant_cm3_per_molecule_and_s": {"ωB97M-V": [-26.7, -24.3, -22.7, -21.5], "PW6B95-D3(BJ)": [-25.3, -23.2, -21.8, -20.8], "PBE0-D3(BJ)": [-25.6, -23.4, -22.0, -20.9], "r²SCAN-D4": [-25.6, -23.4, -22.0, -20.9], "CCSD(T)": [-26.5, -24.1, -22.5, -21.4], "range": [1.4, 1.1, 0.9, 0.7]}, "ωB97M-V_log10_chance_per_collision": [-17.2, -14.8, -13.3, -12.1], "ωB97M-V_limited_at_300_°C_by": "a saddle", "ωB97M-V_tunnelling_factor_at_the_highest_saddle": [1.0, 1.0, 1.0, 1.0]}, "run_times": ["search over shapes, conformers and spins, with the learned potential OrbMol-v2, 4 runs (5 to 15 atoms): 13 to 30 s each on 4 vCPUs (AMD EPYC, Intel Xeon).", "ωB97X-D3(BJ) relaxations and vibrations, and single points in four functionals, in PySCF, 3 runs (5 to 11 atoms): 66 to 284 s each on 4 vCPUs (AMD EPYC).", "ωB97X-D3(BJ) relaxations and vibrations, and single points in four functionals, in PySCF (15 atoms): 303 s on 8 vCPUs (AMD EPYC).", "search for a reaction's path, with the learned potential OrbMol-v2, 2 runs (20 atoms): 562 to 599 s each on 16 vCPUs (AMD EPYC).", "ωB97X-D3(BJ) saddle search and vibrations, and single points in four functionals, in PySCF (20 atoms): 1,335 s on 8 vCPUs (AMD EPYC).", "CCSD(T) in a triple-zeta basis, and MP2 in that and a quadruple-zeta one, in PySCF (20 atoms): 7,883 s on 32 vCPUs (Intel Xeon).", "CCSD(T) in a triple-zeta basis, and MP2 in that and a quadruple-zeta one, in PySCF (5 atoms): 63 s on 4 vCPUs (AMD EPYC).", "CCSD(T) in a triple-zeta basis, and MP2 in that and a quadruple-zeta one, in PySCF (15 atoms): 1,568 s on 16 vCPUs (AMD EPYC).", "CCSD(T) in a triple-zeta basis, and MP2 in that and a quadruple-zeta one, in PySCF, 2 runs (9 to 11 atoms): 276 to 350 s each on 8 vCPUs (AMD EPYC)."]}